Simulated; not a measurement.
{"material": "P6₃/mmc Ti(0001) on R-3m YOF(0001)", "family": "metals on semiconductors and insulators", "design": {"substrate": "YOF", "film": "Ti", "fit": 1}, "method": "One abrupt interface between two stoichiometric slabs in vacuum, at 0 K, with the film strained to the substrate. Indices are on the axes of each space group's standard setting. Each crystal was relaxed beforehand in r²SCAN+rVV10 in VASP. The learned potential PET-MAD ranked its faces and endings, and with D3 chose the arrangement, and but for magnetic metals and some other magnets set the film's thinning and inner displacements and each slab's far face, which DFT holds as they are. r²SCAN+rVV10 in our DFT code (PAW, 480 eV, dipole correction) relaxed up to 6 Å on each side of the interface, and the same atoms of each slab alone, for up to three pairs of endings. The values are those of the pair with the highest work of separation less the cost of its two cuts, which is the potential's less what the bare slabs gain in DFT. Band edges are those of the unstrained bulk crystals in HSE06, plus any spin–orbit shift from r²SCAN in VASP, lined up by the atoms' potentials in each slab's middle, and followed to the interface along any field there.", "check_against_measurements": {"summary": "The barriers were compared with published measurements on 249 pairs, whatever face was measured and with a pair's two barriers related by its measured gap, and were 0.45 eV off for electrons and 0.53 for holes (root mean square), with the largest misses on wide gaps. Their differences between two substrates under one metal beat predicting none, though for electrons only narrowly without the gaps of over 5 eV, but those between two metals on one substrate didn't: they were 0.44 eV off against 0.38, though 70% of those measured at 0.2 eV or more had the right sign. The works were compared with those of 62 pairs, mostly from liquid drops on ceramics or glass and then raised by 28% (the median by which the solid metals' calculated surface energies exceed their liquids' measured surface tensions), and were 0.76 J/m² too high on average, most of all on nitrides, SiC and diamond, and their differences were worse than predicting none (1.04 against 0.54 J/m²). The dipole is unchecked. Where two metals' barriers were calculated to differ by 0.65 eV or more, the measured difference was typically a third of that, so a ranking of metals is the calculation's, and may not hold in real contacts. The 25 electron barriers that were calculated at 0.6 eV or less, with 1.5 eV or more for holes, were 0.5 eV too low on average. About a fifth of the library was added after this comparison: most of its magnets, ordered alloys and semimetals, every crystal of over 24 atoms, and those with Pr, Nd or a noble gas. Eleven electron barriers with those metals, seven of them Cr's, were then 0.77 eV off, or 0.43 without Cr on BN, which was 2.2 eV too low. Three more were stopped unfinished.", "properties": {"electron barrier": {"bar": "missed, with an error in a change of substrate of 0.63 eV, against a bar of 0.40 and 1.31 for predicting no change", "least_change_taken_as_resolved": "0.65 eV"}, "hole barrier": {"bar": "missed, with an error in a change of substrate of 0.80 eV, against a bar of 0.40 and 1.71 for predicting no change", "least_change_taken_as_resolved": "0.8 eV"}}, "failed": {"a barrier's change between two metals on one substrate": "an error of 0.44 eV, against a bar of 0.40 and 0.38 for predicting no change", "work of separation": "an error in a change of 1.04 J/m², against a bar of 0.45 and 0.54 for predicting no change"}}, "known_limit": "Against measurements of liquid metals on crystals with a gap, this method's works of separation did worse than predicting no change. They are those of ideal, clean faces, and can be many times the measured ones, above all on diamond, SiC and nitrides. Our DFT code often warns that a k-mesh, which is shifted off Γ, lacks the crystal's symmetry. For 107 bulk crystals with that warning, the HSE06 gaps were within 0.1 eV of VASP's. Its effect on the slabs is untested.", "warnings": ["Nothing tests how far the two crystals would react in time, or whether this interface could be grown. Other faces, endings or oxygen contents can give very different values."], "caution": "Some of these results are doubtful; see the notes after them.", "substrate": {"formula": "YOF", "space_group": "R-3m", "lattice_lengths_A": [3.786, 3.786, 18.832], "face": "(0001)", "cells_in_the_ending": 1, "outer_planes_before_relaxing": "F, Y at 1.0 Å, O at 1.6 Å", "on_the_relaxed_bare_face": "each element's outermost atom lies at a depth of 0.0 Å for F, 1.1 Å for Y and 1.6 Å for O", "hse06_gap_eV": 6.66, "r2scan_rvv10_gap_without_spin_orbit_coupling_eV": 5.47, "spin_orbit_coupling_included": true, "bare_ionisation_energy_eV": 7.53, "bare_electron_affinity_eV": 0.87}, "film": {"formula": "Ti", "space_group": "P6_3/mmc", "lattice_lengths_A": [2.93, 2.93, 4.638], "face": "(0001)", "cells_in_the_ending": 1, "outer_planes_before_relaxing": "Ti, Ti at 2.3 Å", "note": "The lattice lengths are the unstrained crystal's, and the bare levels the strained film's.", "bare_work_function_eV": 4.79}, "fit": "7 cells of Ti(0001) on 4 of YOF(0001), with [1-540] along [1-210], in 49.7 Å² and 107 atoms; the film is strained by −2.3% and −2.3% in the plane and +1.5% along its normal", "values": {"electron_barrier_eV": 1.72, "hole_barrier_eV": 4.94, "work_of_separation_J_per_m2": 0.92, "shortest_distance_across_A": 2.1, "interface_dipole_eV": 2.2}, "standard_errors": {}, "definitions": {"electron_barrier_eV": "The substrate's conduction edge less the Fermi level.", "hole_barrier_eV": "The Fermi level less the substrate's valence edge.", "work_of_separation_J_per_m2": "The energy to part the interface into two relaxed slabs, with the film still strained.", "shortest_distance_across_A": "The shortest distance between an atom of the substrate and one of the film.", "interface_dipole_eV": "How far joining raises the film's levels against the substrate's, from where a common vacuum level puts them."}, "search": ["the learned potential PET-MAD, with D3's dispersion, relaxed 32 placings, and has a work of separation of 1.40 J/m² for this one", "YOF ends, before relaxing and in one cell of its face, in F, Y at 1.0 Å, O at 1.6 Å", "Ti ends, before relaxing and in one cell of its face, in Ti, Ti at 2.3 Å"], "other_endings": [], "bonding": "shortest distance across 2.10 Å (Ti–F, the film's atom first); contacts within 1.17 times their covalent radii and 0.7 Å of both atoms' shortest: Ti–F 12.1 per nm² at 2.10–2.48 Å, Ti–Y 2.0 per nm² at 3.49 Å", "structure": {"cell_A": [[7.572, 0.0, 0.0], [-3.786, 6.558, 0.0], [0.0, 0.0, 43.2]], "symbols": "F Y O O Y F F Y O O Y F F Y O O Y F F Y O O Y F F Y O O Y F F Y O O Y F F Y O O Y F F Y O O Y F F Y O O Y F F Y O O Y F F Y O O Y F F Y O O Y F Ti Ti Ti Ti Ti Ti Ti Ti Ti Ti Ti Ti Ti Ti Ti Ti Ti Ti Ti Ti Ti Ti Ti Ti Ti Ti Ti Ti Ti Ti Ti Ti Ti Ti Ti", "substrate_atoms": 72, "positions_from_the_learned_potential_A": [[1.9, 1.1, 7.11], [0.0, 2.19, 8.17], [0.0, 0.0, 8.74], [0.0, 2.19, 10.43], [5.68, 3.28, 10.99], [1.89, 1.09, 12.05], [1.89, 3.28, 13.4], [1.89, 1.09, 14.45], [0.0, 2.19, 15.01], [1.89, 1.09, 16.72], [0.0, 2.19, 17.28], [0.0, 0.0, 18.33], [-0.0, 2.2, 19.74], [5.68, 3.28, 20.7], [1.91, 1.1, 21.32], [1.92, 3.27, 23.1], [1.85, 1.07, 23.58], [-0.06, 2.17, 24.49], [0.0, 4.38, 7.11], [-1.89, 5.46, 8.17], [-1.89, 3.28, 8.74], [-1.89, 5.47, 10.43], [7.57, 0.0, 10.99], [0.0, 4.37, 12.05], [-0.0, 6.56, 13.4], [0.0, 4.37, 14.45], [-1.89, 5.46, 15.01], [-0.0, 4.37, 16.72], [-1.89, 5.46, 17.28], [-1.89, 3.28, 18.33], [-1.88, 5.46, 19.74], [0.0, 0.01, 20.67], [-0.0, 4.37, 21.36], [3.78, 0.01, 23.16], [-0.01, 4.35, 23.6], [-2.14, 5.43, 24.87], [5.68, 1.1, 7.11], [3.79, 2.19, 8.17], [3.79, 0.0, 8.74], [3.79, 2.19, 10.43], [1.89, 3.28, 10.99], [5.68, 1.09, 12.05], [5.68, 3.28, 13.4], [5.68, 1.09, 14.45], [3.79, 2.19, 15.01], [5.68, 1.09, 16.72], [3.79, 2.19, 17.28], [3.79, 0.0, 18.33], [3.79, 2.18, 19.73], [1.89, 3.27, 20.71], [5.66, 1.09, 21.29], [5.64, 3.27, 23.06], [5.71, 1.06, 23.52], [3.87, 3.06, 25.4], [3.79, 4.38, 7.11], [1.89, 5.46, 8.17], [1.89, 3.28, 8.74], [1.89, 5.47, 10.43], [3.79, 0.0, 10.99], [3.79, 4.37, 12.05], [3.79, 6.56, 13.4], [3.79, 4.37, 14.45], [1.89, 5.46, 15.01], [3.79, 4.37, 16.72], [1.89, 5.46, 17.28], [1.89, 3.28, 18.33], [1.88, 5.46, 19.73], [-0.01, 6.56, 20.71], [3.78, 4.37, 21.26], [0.02, 0.01, 22.96], [3.79, 4.41, 23.45], [2.21, 5.51, 24.78], [0.23, 4.99, 36.09], [0.77, 3.43, 33.89], [0.23, 5.0, 31.5], [0.81, 3.33, 29.17], [0.3, 4.93, 27.14], [1.85, 0.3, 36.09], [-1.4, 5.3, 33.89], [1.85, 0.31, 31.5], [-1.44, 5.32, 29.17], [1.78, 0.32, 27.01], [5.09, 4.05, 36.09], [5.64, 2.49, 33.89], [5.1, 4.06, 31.5], [5.67, 2.57, 29.04], [-2.32, 4.12, 26.7], [-0.31, 2.18, 36.09], [0.23, 0.62, 33.89], [-0.31, 2.18, 31.5], [0.15, 0.65, 29.1], [-0.25, 2.23, 26.48], [2.93, 5.93, 36.09], [3.47, 4.37, 33.89], [2.93, 5.93, 31.5], [3.48, 4.4, 28.91], [2.73, 6.13, 26.69], [2.39, 3.12, 36.09], [2.93, 1.56, 33.89], [2.39, 3.12, 31.5], [2.97, 1.56, 29.2], [2.35, 2.98, 26.86], [4.55, 1.24, 36.09], [1.31, 6.24, 33.89], [4.56, 1.25, 31.5], [1.32, 6.24, 29.22], [4.56, 1.3, 26.98]], "relaxed_positions_A": [[1.9, 1.1, 7.11], [0.0, 2.19, 8.17], [0.0, 0.0, 8.74], [0.0, 2.19, 10.43], [5.68, 3.28, 10.99], [1.89, 1.09, 12.05], [1.89, 3.28, 13.4], [1.89, 1.09, 14.45], [0.0, 2.19, 15.01], [1.89, 1.09, 16.72], [0.0, 2.19, 17.28], [0.0, 0.0, 18.33], [-0.0, 2.2, 19.69], [5.68, 3.26, 20.74], [1.9, 1.09, 21.29], [1.93, 3.26, 23.05], [1.84, 1.06, 23.62], [-0.05, 2.18, 24.41], [0.0, 4.38, 7.11], [-1.89, 5.46, 8.17], [-1.89, 3.28, 8.74], [-1.89, 5.47, 10.43], [7.57, 0.0, 10.99], [0.0, 4.37, 12.05], [0.0, 6.56, 13.4], [0.0, 4.37, 14.45], [-1.89, 5.46, 15.01], [0.0, 4.37, 16.72], [-1.89, 5.46, 17.28], [-1.89, 3.28, 18.33], [-1.88, 5.46, 19.69], [0.0, 0.01, 20.69], [-0.0, 4.36, 21.35], [3.77, 0.01, 23.08], [-0.02, 4.36, 23.67], [-2.15, 5.42, 24.77], [5.68, 1.1, 7.11], [3.79, 2.19, 8.17], [3.79, 0.0, 8.74], [3.79, 2.19, 10.43], [1.89, 3.28, 10.99], [5.68, 1.09, 12.05], [5.68, 3.28, 13.4], [5.68, 1.09, 14.45], [3.79, 2.19, 15.01], [5.68, 1.09, 16.72], [3.79, 2.19, 17.28], [3.79, 0.0, 18.33], [3.78, 2.18, 19.69], [1.88, 3.27, 20.75], [5.67, 1.08, 21.28], [5.62, 3.26, 23.02], [5.71, 1.05, 23.58], [3.95, 3.15, 25.38], [3.79, 4.38, 7.11], [1.89, 5.46, 8.17], [1.89, 3.28, 8.74], [1.89, 5.47, 10.43], [3.79, 0.0, 10.99], [3.79, 4.37, 12.05], [3.79, 6.56, 13.4], [3.79, 4.37, 14.45], [1.89, 5.46, 15.01], [3.79, 4.37, 16.72], [1.89, 5.46, 17.28], [1.89, 3.28, 18.33], [1.87, 5.46, 19.68], [-0.01, 6.55, 20.76], [3.78, 4.38, 21.23], [0.01, 0.01, 22.93], [3.79, 4.41, 23.45], [2.22, 5.48, 24.77], [0.28, 5.04, 36.09], [0.82, 3.48, 33.89], [0.28, 5.05, 31.5], [0.83, 3.41, 29.12], [0.34, 5.02, 27.08], [1.9, 0.36, 36.09], [-1.34, 5.36, 33.89], [1.9, 0.36, 31.5], [-1.4, 5.39, 29.16], [1.87, 0.35, 26.97], [5.15, 4.1, 36.09], [5.69, 2.55, 33.89], [5.15, 4.11, 31.5], [5.73, 2.62, 29.04], [-2.24, 4.13, 26.74], [-0.26, 2.23, 36.09], [0.28, 0.67, 33.89], [-0.26, 2.24, 31.5], [0.19, 0.72, 29.07], [-0.16, 2.26, 26.5], [2.98, 5.98, 36.09], [3.53, 4.42, 33.89], [2.99, 5.98, 31.5], [3.52, 4.48, 28.85], [2.81, 6.19, 26.74], [2.44, 3.17, 36.09], [2.98, 1.61, 33.89], [2.44, 3.17, 31.5], [3.02, 1.61, 29.17], [2.4, 3.04, 26.84], [4.61, 1.29, 36.09], [1.36, 6.29, 33.89], [4.61, 1.3, 31.5], [1.36, 6.3, 29.21], [4.61, 1.36, 26.98]], "largest_force_eV_per_A": 0.066}, "notes_on_the_results": {"warnings": ["The joined cell has rearranged, moving an atom of F in YOF by 1.2 Å, and another search could end elsewhere.", "The crystals have begun to react or mix, and the values include that. These atoms have lost at least half of their shortest bonds to their own crystal, and are bonded to the other: 1 F of YOF (from Y to Ti)."]}, "run_times": ["structure search with the learned potential PET-MAD and D3 (107 atoms): 170 s on 16 vCPUs (Intel Xeon).", "r²SCAN+rVV10 potentials and edges of a bulk crystal in our DFT code (6 atoms): 11 s on 16 vCPUs (AMD EPYC).", "HSE06 band edges of a bulk crystal in our DFT code (6 atoms): 9 s on 16 vCPUs (AMD EPYC).", "r²SCAN+rVV10 relaxation of a slab in our DFT code, 3 runs (35 to 107 atoms): 42 to 752 s each on 16 vCPUs (AMD EPYC).", "r²SCAN+rVV10 single point of a slab in our DFT code, 3 runs (35 to 107 atoms): 54 to 253 s each on 16 vCPUs (AMD EPYC)."]}